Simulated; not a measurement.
{"property": "segregation of a dopant, solute or vacancy to a planar fault", "host": "AlAs", "host_structure": "zinc-blende", "fault": "intrinsic stacking fault on (1 1 1)", "guest": "O on a site of As, at a charge of +1", "series": ["Guests on sites of As at the intrinsic stacking fault on (1 1 1) in zinc-blende AlAs"], "definition": "A segregation energy is that of the cell with the guest at a site, less that with it at the reference, 12.7 Å from the fault's middle. A negative one means that the fault binds the guest. The cell has a uniform background of opposite charge, and no free carriers. The record is for this charge alone, which needn't be the stable one. The fault is polar: in r²SCAN an electron's potential energy steps by +0.049 eV across it, as the height rises towards the cation face. So a positive guest lies 0.049 eV higher anywhere below the fault, until free carriers screen the step. Its energies are shifted to count from the crystal on the other side, with the repeated cell's own field taken out. Every method takes r²SCAN's step, so they agree more than they otherwise would.", "method": "r²SCAN, with plane waves and PAW, in a fixed periodic cell of 192 sites, in which the faults lie 26 Å apart and the guest 13.9 Å from its images. The learned potential PET-MAD, which knows no charge, relaxed 20 starts, with the guest or its neighbours pushed off each site. r²SCAN relaxed every atom, from each ideal site and from a form off it, and from six pushes of the guest or a neighbour, shaken and without symmetry. The plane waves faded out smoothly about a cutoff of 540 eV, with Gaussian smearing of 0.01 eV, and energies are taken to zero width. The k-mesh was 2×2×1, shifted off Γ. The DFT code's search for lower electronic states ran on each final structure, and included magnetic ones. HSE06 and PBEsol repeated the main sites as single points on r²SCAN's structures, at 510 and 510 eV. The structures were scaled by 0.999 for PBEsol, which brings the pure host to that functional's own volume. There is no spin–orbit coupling, and no vibration or temperature. Neighbours are listed out to 3.00 Å, or to 1.22 times the nearest one's distance if that is more.", "known_errors": "No segregation energy has been checked against a measurement. Wider or longer cells moved ten guests' energies by 0.003 eV (3%) on average, and at most by 0.019. A search with about three times the starts, and harder shakes, changed one of 32 cases drawn at random by over 0.01 eV: an interstitial H, by 0.08. None of those guests had a lone pair.", "segregation_energy_on_the_site_nearest_the_fault's_middle_eV": {"r2SCAN": -0.012, "HSE06": -0.019, "PBEsol": -0.013}, "agreement": "The methods agree on the sign. They span 0.007, or 48% of their mean size.", "lowest_site_near_the_fault": {"height_ang": 2.88, "segregation_energy_eV": {"r2SCAN": -0.041, "HSE06": -0.05, "PBEsol": -0.044}}, "sites": [{"height_ang": -0.41, "segregation_energy_eV": {"r2SCAN": -0.012, "HSE06": -0.019, "PBEsol": -0.013}, "r2SCAN": {"without_the_guest": {"stacking": "hexagonal", "neighbours_ang": "3 Al at 2.461, 1 Al at 2.467", "bader_charge_e": -2.11}, "neighbours_ang": "3 Al at 1.929", "move_off_the_site_ang": 0.62, "bader_charge_e": -1.78, "gap_on_a_mesh_that_misses_the_band_edges_eV": 1.56}}, {"height_ang": 2.88, "segregation_energy_eV": {"r2SCAN": -0.041, "HSE06": -0.05, "PBEsol": -0.044}, "r2SCAN": {"without_the_guest": {"stacking": "hexagonal", "neighbours_ang": "3 Al at 2.459, 1 Al at 2.467", "bader_charge_e": -2.11}, "neighbours_ang": "3 Al at 1.929", "move_off_the_site_ang": 0.62, "bader_charge_e": -1.78, "gap_on_a_mesh_that_misses_the_band_edges_eV": 1.61}}, {"height_ang": -3.7, "segregation_energy_eV": {"r2SCAN": 0.061}, "r2SCAN": {"without_the_guest": {"stacking": "cubic", "neighbours_ang": "4 Al at 2.461", "bader_charge_e": -2.11}, "neighbours_ang": "3 Al at 1.933", "move_off_the_site_ang": 0.58, "bader_charge_e": -1.78, "gap_on_a_mesh_that_misses_the_band_edges_eV": 1.51}}, {"height_ang": -10.26, "segregation_energy_eV": {"r2SCAN": 0.049}, "r2SCAN": {"without_the_guest": {"stacking": "cubic", "neighbours_ang": "4 Al at 2.459", "bader_charge_e": -2.11}, "neighbours_ang": "3 Al at 1.933", "move_off_the_site_ang": 0.58, "bader_charge_e": -1.78, "gap_on_a_mesh_that_misses_the_band_edges_eV": 1.48}}, {"height_ang": 12.71, "role": "the reference", "stands_at_eV": 0.0, "r2SCAN": {"without_the_guest": {"stacking": "cubic", "neighbours_ang": "4 Al at 2.459", "bader_charge_e": -2.11}, "neighbours_ang": "3 Al at 1.933", "move_off_the_site_ang": 0.58, "bader_charge_e": -1.78, "gap_on_a_mesh_that_misses_the_band_edges_eV": 1.48}}], "clean_fault_r2SCAN": {"energy_mJ_per_m2": 27.0, "expansion_along_the_normal_ang": 0.024, "volume_for_each_site_ang3": 22.91}, "perfect_crystal_r2SCAN": {"space_group": "F-43m (216)", "unstrained_cell_to_which_the_indices_refer": {"a_ang": 5.679, "b_ang": 5.679, "c_ang": 5.679, "alpha": 90.0, "beta": 90.0, "gamma": 90.0}, "bulk_modulus_at_fixed_shape_and_sites_GPa": 76, "unstrained_gap_eV": 1.81}, "structures_r2SCAN": {"about": "The atoms are those nearest the guest, in Å from it, with z along the fault's normal.", "cell_ang": [[12.047, -6.955, 0.0], [0.0, 13.91, 0.0], [0.0, 0.0, 26.253]], "at_a_height_of_-0.41_ang": ["O 0.000 0.000 0.000", "Al 0.329 0.190 -1.890", "Al 0.352 -1.717 0.807", "Al -1.311 1.163 0.807", "As -1.528 -3.165 0.175", "As -3.505 0.259 0.175", "As 0.467 -2.015 -3.004", "As -1.511 1.412 -3.004", "Al 3.008 1.737 1.229", "As 0.512 -1.934 3.324", "As -1.419 1.410 3.324", "As 2.424 -3.027 0.196", "As -1.409 3.612 0.196", "As 2.364 1.365 -2.900", "Al -3.545 -2.046 1.008", "Al -1.549 -3.219 -2.283", "Al -3.562 0.268 -2.283", "Al 0.505 0.292 4.318"], "at_the_reference": ["O 0.000 0.000 0.000", "Al -0.338 1.721 0.808", "Al 1.322 -1.154 0.808", "Al -0.318 -0.184 -1.899", "As 1.540 3.171 0.167", "As 3.516 -0.251 0.167", "As 1.562 0.902 -3.046", "Al -2.970 -1.715 1.203", "As -0.483 1.936 3.312", "As 1.435 -1.387 3.312", "As -0.448 -2.471 -2.942", "As -2.364 0.847 -2.942", "As 1.455 -3.600 0.189", "As -2.390 3.060 0.189", "Al 3.556 2.053 1.002", "Al 1.575 3.232 -2.286", "Al 3.586 -0.252 -2.286"]}, "run_times": ["r²SCAN relaxation of the perfect crystal, in the DFT code (2 atoms): 7 s on 8 vCPUs (AMD EPYC).", "r²SCAN relaxation of a fault, with single points of it and of the perfect crystal, in the DFT code, 2 runs (16 to 28 atoms): 43 to 103 s each on 16 vCPUs (AMD EPYC).", "a search of a guest's sites and forms on the learned potential PET-MAD (192 atoms): 76 s on 16 vCPUs (Intel Xeon).", "r²SCAN runs of the wide cell without a guest, in the DFT code, 2 runs (192 atoms): 45 to 117 s each on 16 vCPUs (AMD EPYC, Intel Xeon).", "r²SCAN relaxation and single point of a guest at one site, in the DFT code, 40 runs (192 atoms): 322 to 1,801 s each on 16 vCPUs (AMD EPYC, Intel Xeon).", "HSE06 single points on r²SCAN's structures, in the DFT code (192 atoms): 80 s on one H100.", "PBEsol search for the perfect crystal's volume, in the DFT code (2 atoms): 4 s on 8 vCPUs (AMD EPYC).", "PBEsol single points on r²SCAN's structures, in the DFT code, 3 runs (192 atoms): 160 to 225 s each on 16 vCPUs (AMD EPYC)."]}